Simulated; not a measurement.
{"reaction": "W(CH3O)Cl4 + CH3OH → W(CH3O)2Cl3 + HCl", "what": "Protolysis in the gas: the CH3O of CH3OH takes the place of Cl on W, and that leaves with its H.", "about": "One reaction of two uncharged molecules in the gas. The first is a precursor for atomic layer or chemical vapour deposition, a fragment of one or the product of its earlier exchanges, and the other a co-reactant, etchant, by-product or radical that it may meet. Such reactions run where doses overlap, and are only analogues of those on a surface. The reaction was listed by rule, so the same pair may react faster in another way, and its molecules may never have been made. Each is taken as a monomer, though some, such as BH3 and many of Al's, dimerise. Formulas show which atoms are joined, and no multiple bonds.", "method": {"program": "PySCF 2.15.1, in Gaussian basis sets with density fitting. Elements beyond Kr have scalar-relativistic core potentials, and lighter ones no relativity.", "search": "The learned potential OrbMol-v2 searched each molecule's shapes, conformers and spins. It sought the path from random guesses with the bonds half made, and by drawing the free molecules together, and followed each saddle down on both sides. Isomers of one complex are taken to interconvert freely.", "structures": "The lowest few forms of each molecule and the lowest path's saddles were relaxed in ωB97X-D3(BJ), in def2-TZVP with def2-SVP on C and H. So were that path's intermediates, and the reactants' complex and the deepest one where the potential binds them by over 34 kJ/mol, in one whole spin. That functional also gave the harmonic vibrations (by finite differences), the dipoles, the Mayer bond orders and the Hirshfeld charges, whose free atoms are spherical, spin-restricted Hartree–Fock ones.", "energies": "Single points on those structures in def2-TZVPD, with no counterpoise correction. ωB97M-V is the main method, and each molecule has the spin that is lowest in it. Open shells are unrestricted, and so is a singlet saddle, pair's complex or molecule with a partly filled d shell, where ωB97X-D3(BJ) finds that lower. Those states were tested for stability only in that functional, from which the others start. The d⁰ molecules of Cr, Ru and Os were tested too, unless a doubt says otherwise, but are taken as open shells only where all four functionals prefer that by 8 kJ/mol or more, since exact exchange favours it. Other singlet molecules are restricted and untested. r²SCAN has no exact exchange, and usually puts barriers too low. Spin–orbit coupling is left out, but for the levels of free O, OH and halogen atoms, which are from separate first-order PBE0 runs in our DFT code.", "thermal_terms": "Ideal gases at 1 bar, of rigid rotors with unscaled harmonic vibrations, each in one conformer. The entropy of modes under about 100 cm⁻¹ is damped by Grimme's formula. All the methods share these terms.", "rates": "Transition-state theory from the free reactants over each saddle, with Eckart's tunnelling. That is in series with their meeting, as hard spheres 5 Å across, and with the products' parting, by detailed balance with such a meeting (or for a single product, with its falling apart at kT/h). They're forward rates, in the limit of high pressure, with any complex in a steady state. An error of 10 kJ/mol changes one eightfold at 300 °C. The shared entropies' error can be tenfold too, and isn't in the spread."}, "known_errors": ["Against measurements on small molecules, ωB97M-V missed three of our five marks. Its reaction enthalpies are off by 7 kJ/mol on average (8%) in 27 cases with no transition metal, which passed, and by 20 (24%) in 14 with one, which missed. Its 16 rates of abstraction are off threefold on average, which passed. Its 12 other rates are off twentyfold, and their changes between like cases by 106%, which missed. The worst are its only two of transition metals: Ti(NMe2)4 with NH3 is ten million times too slow, for no known reason, and Fe(CO)4 with H2, which changes spin, 20,000 times too fast. Its 20 activation energies are off by 7 kJ/mol (42%), which missed. In that order CCSD(T), which lacks that Ti case, is off by 6%, 16%, elevenfold, eightfold and 21%. Four more cases have no calculated rate. Nearly all the rates are of silanes and germanes, and none is of Mo, W, Ru, Rh or Ir, nor of an exchange between centres, a silylation, an addition to an oxo or a transfer of O.", "In 47 random cases with a rate, most of them small, a separate search from other random starts gave one over ten times higher in 1 (2%), by 300,000 times, and over ten times lower in 2.", "DFT refines only the potential's lowest saddle for a stage, unless that fails. "], "molecules": {"W(CH3O)Cl4": {"spin": "doublet", "reacting_bonds": ["W–Cl 2.31 Å, order 1.05"], "charges_e": ["W +0.58"], "dipole_D": 4.36, "symmetry_number": 1}, "CH3OH": {"spin": "singlet", "reacting_bonds": ["H–O 0.96 Å, order 0.98"], "dipole_D": 1.78, "symmetry_number": 1}, "W(CH3O)2Cl3": {"spin": "doublet", "reacting_bonds": ["W–O 1.82 Å, order 1.25"], "charges_e": ["W +0.64"], "dipole_D": 3.95, "symmetry_number": 1}, "HCl": {"spin": "singlet", "reacting_bonds": ["H–Cl 1.28 Å, order 0.99"], "dipole_D": 1.26, "symmetry_number": 1}}, "reaction_enthalpy_at_298_K_kJ_mol": {"ωB97M-V": -28.2, "PW6B95-D3(BJ)": -23.6, "PBE0-D3(BJ)": -21.4, "r²SCAN-D4": -27.3, "range": "6.8 kJ/mol, 27% of their mean size", "signs": "agree"}, "of_which_zero_point_kJ_mol": -8.8, "reaction_entropy_at_298_K_J_mol_K": -23.8, "ωB97M-V_reaction_free_energy_at_1_bar_kJ_mol": {"100 °C": -19.2, "200 °C": -16.7, "300 °C": -14.3, "400 °C": -12.0}, "paths": [{"whole_spin": "doublet", "tries": 176, "path": "The lowest found. A lower one may exist.", "stages": [{"saddle_between": "the reactants' complex and the products' complex, by descents on the potential, whose saddle is like this one", "imaginary_mode_cm-1": "599i", "enthalpy_over_the_free_reactants_at_298_K_kJ_mol": {"ωB97M-V": -23.2, "PW6B95-D3(BJ)": -17.9, "PBE0-D3(BJ)": -23.0, "r²SCAN-D4": -33.3, "range": "15.4 kJ/mol, 63% of their mean size", "signs": "agree"}, "of_which_zero_point_kJ_mol": -7.0, "entropy_at_298_K_J_mol_K": -177.7, "parting": ["W–Cl 2.66 Å, order 0.43", "H–O 1.43 Å, order 0.21"], "forming": ["W–O 1.95 Å, order 0.86", "H–Cl 1.41 Å, order 0.71"], "charge_on_the_first_reactants_atoms_e": -0.07, "spin_on_them": 0.99, "structure_Å": "W 0.00 0.00 0.00; C 1.95 -1.52 -1.83; H 2.11 -2.60 -1.85; H 1.45 -1.17 -2.75; H 2.92 -1.00 -1.71; O 1.13 -1.21 -0.73; Cl -1.88 -1.15 0.48; Cl -0.78 0.45 -2.18; Cl 0.82 -0.25 2.15; Cl 1.92 1.80 -0.41; C -1.82 2.49 0.07; H -2.69 1.86 0.28; H -1.87 3.42 0.67; H -1.79 2.73 -1.00; O -0.63 1.79 0.44; H 0.67 2.26 0.06"}], "lowest_complexes_found": [{"what": "the reactants' complex", "enthalpy_over_the_free_reactants_at_298_K_kJ_mol": {"ωB97M-V": -93.6, "PW6B95-D3(BJ)": -85.7, "PBE0-D3(BJ)": -84.8, "r²SCAN-D4": -87.0, "range": "8.8 kJ/mol, 10% of their mean size", "signs": "agree"}, "entropy_at_298_K_J_mol_K": -155.6, "parting": ["W–Cl 2.35 Å, order 0.93", "H–O 0.97 Å, order 0.91"], "forming": ["W–O 2.20 Å, order 0.42", "H–Cl 2.38 Å, order 0.04"], "charge_on_the_first_reactants_atoms_e": -0.23, "spin_on_them": 1.0}]}], "rates": {"°C": [100, 200, 300, 400], "log10_rate_constant_cm3_per_molecule_and_s": {"ωB97M-V": [-12.5, -13.0, -13.3, -13.4], "PW6B95-D3(BJ)": [-13.2, -13.6, -13.7, -13.8], "PBE0-D3(BJ)": [-12.5, -13.0, -13.3, -13.4], "r²SCAN-D4": [-11.1, -11.9, -12.3, -12.6], "range": [2.1, 1.7, 1.4, 1.2]}, "ωB97M-V_log10_chance_per_collision": [-3.1, -3.6, -4.0, -4.2], "ωB97M-V_limited_at_300_°C_by": "a saddle", "ωB97M-V_tunnelling_factor_at_the_highest_saddle": [1.0, 1.0, 1.0, 1.0]}, "doubts": ["An open 5d shell has strong spin–orbit coupling, which is left out, and can move these energies by tens of kJ/mol.", "Some of these results are doubtful; see the notes after them."], "notes_on_the_results": {"doubts": ["Its highest saddle lies below the free reactants in electronic energy, where transition-state theory overstates the rate. No barrier was sought on the way into the complex before it."]}, "run_times": ["search over shapes, conformers and spins, with the learned potential OrbMol-v2, 4 runs (2 to 14 atoms): 10 to 59 s each on 4 vCPUs (AMD EPYC).", "ωB97X-D3(BJ) relaxations and vibrations, and single points in four functionals, in PySCF, 2 runs (10 to 14 atoms): 1,736 to 2,235 s each on 8 vCPUs (AMD EPYC).", "ωB97X-D3(BJ) relaxations and vibrations, and single points in four functionals, in PySCF, 2 runs (2 to 6 atoms): 8 to 31 s each on 4 vCPUs (AMD EPYC).", "search for a reaction's path, with the learned potential OrbMol-v2, 2 runs (16 atoms): 244 to 485 s each on 16 vCPUs (AMD EPYC, Intel Xeon).", "ωB97X-D3(BJ) saddle search and vibrations, and single points in four functionals, in PySCF (16 atoms): 3,120 s on 16 vCPUs (AMD EPYC).", "ωB97X-D3(BJ) relaxation of a complex, its vibrations, and single points in four functionals, in PySCF (16 atoms): 4,024 s on 16 vCPUs (Intel Xeon)."]}